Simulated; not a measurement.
{"formula": "Pd2Pt3Zn", "space_group": "Fddd", "property": "plasma frequency and Fermi velocity", "method": {"name": "r²SCAN", "program": "The DFT code and BoltzTraP2 26.3.1", "known_error": "In our tests on 28 metals, its plasma frequencies missed the measured ones by 13% in the median and were mostly too high, most of all in the magnets Fe and FeSn, at 1.7 and 2.6 times the measured."}, "notes": ["BoltzTraP2 interpolated the bands from 3969 irreducible k-points. The sums over the Fermi surface are at 300 K, without spin–orbit coupling. The plasma frequency is Drude's, unscreened. All electrons are taken to have one mean free path λ, which isn't calculated. Correlations that make electrons heavier are left out."], "caution": "The crystal's structure or ground state is in some doubt; see the notes after the results.", "structure": {"origin_choice": 2, "cell": {"a": 5.522, "b": 7.771, "c": 16.596}, "sites": [["Pd", "16g", 0.125, 0.125, 0.456], ["Pt", "8a", 0.125, 0.125, 0.125], ["Pt", "16g", 0.125, 0.125, 0.2904], ["Zn", "8b", 0.125, 0.125, 0.625]], "relaxed_in": "r²SCAN", "starting_structure": "a guess, made by putting other elements into another crystal's structure, and relaxing or resizing it with learned potentials"}, "values": {"plasma_frequency_eV": 3.88, "rms_fermi_velocity_1e5_m_per_s": 2.71, "resistivity_times_mean_free_path_1e-16_ohm_m2": 10.4, "lowest_plasma_frequency_eV": 3.44, "highest_plasma_frequency_eV": 4.36, "resistivity_times_mean_free_path_along_best_axis_1e-16_ohm_m2": 8.86, "resistivity_times_mean_free_path_along_worst_axis_1e-16_ohm_m2": 12.7}, "ground_state": {"method": "r²SCAN", "program": "dft", "energy_above_hull_meV_per_atom": 0, "magnetic_order": "none"}, "notes_on_the_results": {"notes": ["The plasma frequency is 4.36 eV along a, 3.80 along b and 3.44 along c, with a root mean square of 3.88. On their own k-mesh, these sums have 1.16 states per eV and atom at the Fermi level.", "The resistivity times λ is 8.86 × 10⁻¹⁶ Ω m² along a, 10.5 along b and 12.7 along c, with a harmonic mean of 10.4.", "The remaining notes are on the crystal's structure and ground state.", "Learned potentials relaxed some other structures of this formula and put them higher, and DFT didn't calculate them, so one may still be lower."]}, "run_times": {"this_property": ["r²SCAN single point with band energies, 14 runs (12 atoms, 256 k-points): from 13 s (bands at 77 k-points) to 43 s (bands at 794 k-points) on 16 vCPUs (AMD EPYC), summing to 6.4 min.", "BoltzTraP2, band interpolation and Boltzmann transport, 4 runs (12 atoms): from 7 s (10 bands, 77 irreducible k-points) to 16 s (11 bands, 1,407 irreducible k-points) on 4 vCPUs (AMD EPYC), summing to 42 s.", "BoltzTraP2, band interpolation and Boltzmann transport (12 atoms, 11 bands, 3,969 irreducible k-points): 67 s on 32 vCPUs (AMD EPYC).", "Together these used 2.4 vCPU-hours."]}}